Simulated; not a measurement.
{"step": "SiH3Br* → SiH2Br* + H*", "face": "HfSi(210)", "method": "r²SCAN+rVV10 single points in two plane-wave PAW programs, our DFT code and VASP 6.6.1 (at 600 eV, mostly on its GW or hard potentials, with real-space projectors and from a rough start in RPBE), on a saddle and the minima on its two sides, as rev-vdW-DF2 made them from a learned potential's path. They share the slab of 48 atoms, the k-mesh and the smearing. Both values are without spin, so that they can be compared. rev-vdW-DF2 found no moment at the saddle, though r²SCAN may have a lower, magnetic state. The minima needn't be the lowest states of the reactants and products, and a star marks what is adsorbed. This tests the programs, and says nothing of the functional's own error.", "bonded": {"before": "Si to 2 Hf; H to 1 Hf; Br to 1 Hf", "top": "Si to 2 Hf; H to 1 Hf; Br to 1 Hf", "after": "Si to 2 Hf; H to 2 Hf; H to 1 Hf; Br to 1 Hf"}, "top_above_the_minimum_before_it_eV": {"our DFT code": 0.164, "VASP": 0.168, "difference": "0.004 eV, 2.4% of their mean size"}, "top_above_the_minimum_after_it_eV": {"our DFT code": 0.366, "VASP": 0.368, "difference": "0.002 eV, 0.5% of their mean size"}, "run_times": ["r²SCAN+rVV10 single point on a slab in our DFT code, with a search for lower electronic states, 3 runs (53 atoms): 99 to 268 s each on 16 vCPUs (AMD EPYC, Intel Xeon)."]}